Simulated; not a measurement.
{"formula": "Zr2TaMo3", "space_group": "R-3m", "property": "orbital make-up of the electronic states", "method": {"name": "r²SCAN, with Löwdin's projections of the states", "program": "our DFT code", "known_error": "In our tests on 61 crystals, our DFT code and VASP agreed within 0.05 eV on a centre and 1 point on a share nine times in ten, but another choice of orbitals often changes a share by 10 to 60% of itself, and typically moves a centre by 0.1 eV, or by 0.3 for an early metal's d and 0.7 for a metal's p."}, "notes": ["Our DFT code projects the states on free atoms' orbitals, made orthogonal by Löwdin's method, and our own script averages over energy, so counts and shares are approximate.", "A shell's centre is the mean energy of the middle 80% of its filled states, over all its element's atoms, and its marks are the means around their 10% and 90% points. Its count includes its share of the bonds, so a formally empty shell has one too.", "Energies are from the Fermi level, and states are counted down to −17 eV. A shell may have gaps between its marks, so its centre is a mean and needn't be a level. Weight in a distant band can pull a mark far out, and the centre too.", "Densities of states are of both spins, and are converged to about 5%, except beside narrow peaks and in dips. Those at the Fermi level are averaged over about 0.1 eV, so beside a steep edge they take in its tail.", "The rest of the states lies in shells that aren't named, such as most elements' outer s, or in no orbital, as between the atoms. Most metals' empty p shells aren't projected on, so their neighbours' counts and shares take in part of that weight.", "These states are calculated without spin–orbit coupling, which would split Ta 5d."], "values": {"filled_shells": {"Zr 4d": {"electrons_per_atom": 2.9, "centre_eV": -1.44, "lower_mark_eV": -3.4, "upper_mark_eV": -0.3}, "Ta 5d": {"electrons_per_atom": 4.0, "centre_eV": -1.84, "lower_mark_eV": -3.6, "upper_mark_eV": -0.4}, "Mo 4d": {"electrons_per_atom": 5.3, "centre_eV": -2.01, "lower_mark_eV": -3.7, "upper_mark_eV": -0.6}}, "states_at_the_fermi_level_per_eV_per_atom": 0.6, "mean_states_per_eV_per_atom_in_ranges_from_the_fermi_level": {"−1.5 to 0 eV": 1.33, "−0.3 to 0 eV": 0.77, "0 to 0.3 eV": 0.51, "0 to 1.5 eV": 0.77}, "shares_at_the_fermi_level_percent": {"Mo 4d": 34, "Zr 4d": 30, "Ta 5d": 18, "the rest": 17}, "states_at_the_fermi_level_per_eV_per_atom_of_its_element": {"Zr 4d": 0.55, "Ta 5d": 0.66, "Mo 4d": 0.42}}, "structure": {"cell": {"a": 5.369, "c": 13.501}, "sites": [["Zr", "6c", 0, 0, 0.3759], ["Ta", "3a", 0, 0, 0], ["Mo", "9d", 0.5, 0, 0.5]], "relaxed_in": "r²SCAN", "starting_structure": "a guess, made by putting other elements into another crystal's structure, and relaxing or resizing it with learned potentials"}, "ground_state": {"method": "r²SCAN", "program": "our DFT code", "energy_above_hull_meV_per_atom": 0, "magnetic_order": "none"}, "notes_on_the_results": {"notes": ["Within 1.5 eV of the Fermi level the density of states, per eV and atom and averaged over about 0.1 eV, is highest (1.72) at −0.65 eV. It stays above half of that from −2.28 to −0.23 eV, which reaches beyond those 1.5 eV. Within 1.5 eV of the Fermi level it is lowest (0.46) at +0.50 eV."]}, "run_times": {"this_property": ["Our DFT code, r²SCAN single point with density of states (6 atoms, 8×8×8 k-mesh, 15×15×15 k-mesh for the density of states): 15 s on 16 vCPUs (AMD EPYC)."]}}